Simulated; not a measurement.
{"material": "amorphous Si₈₀Al₂₀ oxynitride with 24% N", "family": "silicate, aluminate and oxynitride glasses", "design": {"Al": 20, "Mg": 0, "Sr": 0, "La": 0, "Y": 0, "Sc": 0, "Ta": 0, "Ti": 0, "nitrogen": 24}, "nominal_atomic_percent": {"Si": 29.67, "Al": 7.42, "O": 47.81, "N": 15.1}, "method": "One small cell of this glass, which a learned potential quenched from the melt. r²SCAN in the DFT code relaxed the atoms without spin, in a cell whose volume the potential had set, and HSE06 was run on the result. A gap lies between a cell's highest filled and lowest empty levels at Γ, so tail and defect states count. The formation energy is from the elements' crystals and O₂ and N₂ molecules, with no correction. The quench is many orders of magnitude faster than any real melt's, and the glass has no hydrogen or pores, so a deposited film may be denser or lighter. This composition may crystallise, unmix or lose nitrogen when it is really melted.", "check_against_measurements": "None of these values has been checked against measurements.", "atoms_in_the_cell": {"Al": 6, "N": 12, "O": 39, "Si": 24}, "shows_crystalline_order": false, "formation_energy_ev_per_atom": -2.421, "r2scan_gap_ev": 4.169, "hse06_gap_ev": 5.166, "relaxation": {"converged": true, "steps": 5, "energy_change_ev": -0.105, "largest_force_left_ev_per_angstrom": 0.038}, "structure_from_the_learned_potential": {"cubic_cell_side_angstrom": 10.161, "positions_angstrom": {"Al": [[2.972, 4.886, 2.974], [9.215, 8.934, 4.927], [5.476, 0.674, 1.628], [3.212, 1.36, 0.131], [8.314, 9.726, 7.665], [7.995, 4.661, 4.514]], "N": [[8.44, 0.273, 4.302], [4.562, 2.242, 1.828], [9.293, 8.581, 6.682], [5.179, 8.159, 9.515], [2.24, 3.171, 3.114], [2.539, 4.592, 7.506], [4.093, 6.055, 5.472], [5.384, 5.295, 8.642], [3.975, 3.011, 9.503], [1.337, 6.834, 6.089], [8.492, 1.254, 6.967], [6.471, 3.825, 0.456]], "O": [[3.968, 4.851, 1.534], [0.681, 5.769, 0.358], [10.001, 1.879, 2.94], [8.053, 2.945, 5.299], [4.397, 3.832, 4.096], [6.12, 9.772, 2.82], [9.187, 3.688, 1.088], [4.511, 8.907, 5.242], [2.575, 7.684, 0.495], [9.507, 5.465, 4.661], [8.849, 10.137, 1.571], [8.018, 8.957, 9.519], [7.523, 7.844, 1.762], [6.208, 0.511, 0.069], [3.837, 1.088, 4.147], [7.493, 4.57, 2.884], [6.091, 1.051, 5.37], [3.925, 9.972, 1.059], [7.508, 3.607, 7.937], [4.797, 7.679, 1.966], [7.456, 2.012, 2.307], [1.647, 1.646, 0.918], [5.889, 7.373, 6.927], [10.003, 3.732, 6.79], [6.544, 5.037, 5.372], [0.009, 7.915, 3.976], [3.836, 0.782, 6.712], [1.785, 5.962, 3.541], [6.262, 7.435, 4.157], [8.369, 5.377, 9.461], [0.462, 3.654, 9.161], [3.448, 7.028, 7.849], [6.565, 9.737, 7.722], [0.844, 7.628, 8.615], [10.086, 8.112, 0.807], [4.775, 3.565, 6.696], [1.649, 2.001, 7.381], [1.628, 9.492, 6.847], [2.736, 0.281, 9.029]], "Si": [[1.194, 3.52, 7.704], [4.126, 4.032, 8.145], [6.182, 8.169, 2.693], [5.027, 6.958, 8.267], [2.773, 6.114, 6.66], [8.646, 0.984, 2.786], [7.678, 1.263, 5.444], [5.212, 7.435, 5.439], [8.599, 2.929, 6.951], [4.627, 0.361, 5.394], [0.721, 8.136, 7.077], [1.071, 7.317, 0.006], [8.617, 8.706, 0.908], [3.786, 2.462, 3.326], [1.149, 2.355, 2.213], [6.324, 9.423, 9.255], [2.445, 0.576, 7.502], [4.745, 3.627, 0.771], [5.028, 4.584, 5.452], [4.037, 8.364, 0.677], [0.597, 6.485, 4.518], [7.632, 3.553, 1.685], [6.928, 4.572, 9.129], [9.745, 4.675, 10.064]]}}, "structure_relaxed_by_dft": {"cubic_cell_side_angstrom": 10.161, "positions_angstrom": {"Al": [[2.953, 4.886, 2.965], [9.261, 8.984, 4.919], [5.482, 0.647, 1.636], [3.241, 1.342, 0.129], [8.317, 9.709, 7.691], [7.977, 4.689, 4.53]], "N": [[8.457, 0.312, 4.299], [4.565, 2.221, 1.806], [9.294, 8.596, 6.664], [5.174, 8.147, 9.503], [2.261, 3.147, 3.145], [2.53, 4.602, 7.514], [4.078, 6.042, 5.476], [5.368, 5.296, 8.617], [3.975, 3.0, 9.5], [1.324, 6.854, 6.078], [8.509, 1.244, 6.987], [6.464, 3.86, 0.458]], "O": [[3.955, 4.832, 1.537], [0.692, 5.776, 0.301], [10.014, 1.881, 2.914], [8.036, 2.96, 5.33], [4.448, 3.826, 4.073], [6.119, 9.749, 2.83], [9.163, 3.776, 1.093], [4.518, 8.9, 5.244], [2.579, 7.665, 0.482], [9.484, 5.501, 4.647], [8.846, 10.128, 1.571], [8.021, 8.946, 9.523], [7.515, 7.836, 1.76], [6.21, 0.481, 0.077], [3.871, 1.076, 4.138], [7.437, 4.558, 2.916], [6.107, 1.035, 5.395], [3.931, 9.945, 1.076], [7.509, 3.593, 7.96], [4.804, 7.652, 1.956], [7.491, 2.039, 2.28], [1.668, 1.617, 0.922], [5.881, 7.365, 6.914], [10.006, 3.717, 6.786], [6.531, 5.053, 5.409], [0.013, 7.938, 3.958], [3.834, 0.783, 6.705], [1.757, 5.957, 3.525], [6.267, 7.422, 4.154], [8.349, 5.416, 9.431], [0.422, 3.648, 9.159], [3.433, 7.052, 7.823], [6.571, 9.724, 7.726], [0.826, 7.694, 8.623], [10.092, 8.103, 0.845], [4.748, 3.542, 6.687], [1.658, 2.001, 7.457], [1.623, 9.516, 6.847], [2.794, 0.257, 9.024]], "Si": [[1.185, 3.52, 7.715], [4.12, 4.019, 8.144], [6.177, 8.148, 2.689], [5.007, 6.96, 8.246], [2.745, 6.116, 6.658], [8.644, 0.991, 2.765], [7.693, 1.28, 5.47], [5.206, 7.427, 5.428], [8.601, 2.925, 6.974], [4.635, 0.351, 5.399], [0.718, 8.157, 7.07], [1.067, 7.33, 0.002], [8.615, 8.687, 0.911], [3.825, 2.458, 3.327], [1.206, 2.292, 2.24], [6.322, 9.402, 9.254], [2.455, 0.574, 7.515], [4.741, 3.622, 0.765], [5.023, 4.574, 5.458], [4.038, 8.346, 0.677], [0.584, 6.504, 4.506], [7.626, 3.594, 1.688], [6.916, 4.592, 9.123], [9.721, 4.705, 10.032]]}}, "run_times": ["a learned potential's quench at 7 K/ps in LAMMPS, 4 melts to a run, 4 runs (399 to 402 atoms): 4,137 to 4,660 s each on 4 vCPUs (AMD EPYC).", "a learned potential's quench of 6 small cells in LAMMPS (81 atoms): 230 s on 4 vCPUs (AMD EPYC).", "r²SCAN relaxation, 6 runs (78 to 81 atoms): 17 to 76 s each on 16 vCPUs (AMD EPYC, Intel Xeon).", "r²SCAN single point, 6 runs (78 to 81 atoms): 5 to 13 s each on 16 vCPUs (AMD EPYC, Intel Xeon).", "HSE06 single point, 6 runs (78 to 81 atoms): 11 to 24 s each on 16 vCPUs (AMD EPYC)."]}